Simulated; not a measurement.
{"formula": "NaAtO2F2", "space_group": "Cmcm", "property": "orbital make-up of the electronic states", "method": {"name": "r²SCAN, with Löwdin's projections of the states", "program": "our DFT code", "known_error": "In our tests on 61 crystals, our DFT code and VASP agreed within 0.05 eV on a centre and 1 point on a share nine times in ten, but another choice of orbitals often changes a share by 10 to 60% of itself, and typically moves a centre by 0.1 eV, or by 0.3 for an early metal's d and 0.7 for a metal's p."}, "notes": ["Our DFT code projects the states on free atoms' orbitals, made orthogonal by Löwdin's method, and our own script averages over energy, so counts and shares are approximate.", "A shell's centre is the mean energy of the middle 80% of its filled states, over all its element's atoms, and its marks are the means around their 10% and 90% points. Its count includes its share of the bonds, so a formally empty shell has one too.", "What a shell has below the lowest energy that is counted, as in the 2s bands of N, O and F, is left out, so its count can be short.", "Energies are from the valence-band top, and states are counted down to −12 eV. A shell may have gaps between its marks, so its centre is a mean and needn't be a level. Weight in a distant band can pull a mark far out, and the centre too.", "The shares of the highest filled and the lowest empty state are means over any states that are degenerate with them. Those within 0.3 eV can differ, since a flatter band nearby can outweigh that state.", "The rest of the states lies in shells that aren't named, such as most elements' outer s, or in no orbital, as between the atoms. Most metals' empty p shells aren't projected on, so their neighbours' counts and shares take in part of that weight.", "These states are calculated without spin–orbit coupling, which would split At 6p.", "The remaining notes are on the crystal's structure and ground state.", "Nearly all the compounds of At from which the hull is built are copies of like elements' compounds, so a missing competing phase is likelier than usual.", "Spin–orbit coupling, left out unless a result names it, is strong in At. In our r²SCAN tests it raised four astatides' formation energies by 0.2 eV per At atom, lowered KAtF₄'s by as much, and narrowed the astatides' gaps by up to 0.9 eV.", "The gap in r²SCAN is typically 20 to 30% too narrow, by our tests.", "With spin–orbit coupling a gap in r²SCAN is usually too narrow, so it needn't be nearer the real one than the gap without."], "structure": {"cell": {"a": 7.19, "b": 7.287, "c": 7.139}, "sites": [["Na", "4a", 0, 0, 0], ["At", "4c", 0, 0.4871, 0.25], ["O", "8f", 0, 0.3141, 0.0477], ["F", "8g", 0.2057, 0.979, 0.25]], "relaxed_in": "r²SCAN", "starting_structure": "a guess, made by putting other elements into another crystal's structure, with its cell estimated from like compounds, by learned potentials and a fit to DFT's volumes"}, "values": {"filled_shells": {"At 6p": {"electrons_per_atom": 1.9, "centre_eV": -4.55, "lower_mark_eV": -5.9, "upper_mark_eV": -1.6}, "O 2p": {"electrons_per_atom": 4.9, "centre_eV": -1.37, "lower_mark_eV": -4.4, "upper_mark_eV": -0.2}, "F 2p": {"electrons_per_atom": 5.6, "centre_eV": -3.17, "lower_mark_eV": -5.3, "upper_mark_eV": -2.1}}, "shares_within_0.3_eV_of_the_valence_band_top_percent": {"O 2p": 88, "F 2p": 4, "At 6p": 2, "the rest": 6}, "shares_within_0.3_eV_of_the_conduction_band_bottom_percent": {"At 6p": 51, "O 2p": 21, "F 2p": 9, "the rest": 19}, "shares_of_the_highest_filled_state_percent": {"O 2p": 83, "F 2p": 6, "At 6p": 3, "the rest": 8}, "shares_of_the_lowest_empty_state_percent": {"At 6p": 58, "O 2p": 17, "F 2p": 12, "the rest": 14}}, "ground_state": {"method": "r²SCAN", "program": "our DFT code", "energy_above_hull_meV_per_atom": 0, "magnetic_order": "none"}, "run_times": {"this_property": ["Our DFT code, r²SCAN single point with density of states (12 atoms, 100 k-points, 968-point k-mesh for the density of states): 9 s on 16 vCPUs (AMD EPYC)."]}}